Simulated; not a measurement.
{"formula": "La2Ga2Sn", "space_group": "Cmcm", "property": "Bader charges", "method": {"name": "r²SCAN, with Bader's analysis of the density", "program": "our DFT code", "known_error": "In our tests on over 100 crystals, our DFT code's and VASP's mean charges of an element differed by 0.01 e in the median, and by about 0.3 e at most, in perchlorates, where our DFT code's match a calculation with all the electrons."}, "notes": ["Sites are numbered by element in the order of the structure's list, and are given only where an element's atoms differ by 0.05 e or more.", "A Bader charge is not an oxidation state: in a salt it's usually smaller, and in an alloy it also counts how the atoms share the space.", "Our own script averages the atoms' charges, and gives any maximum of the density on a bond between two like atoms of a non-metal or metalloid to those atoms.", "Electrons between the atoms, as in an electride, count as an atom's unless the density has a maximum there.", "The values leave out spin–orbit coupling.", "The remaining notes are on the crystal's structure and ground state.", "r²SCAN can give a metal moments that are too large, or that the real one lacks, and can choose the wrong order."], "caution": "The crystal's structure or ground state is in some doubt; see the notes after the results.", "values": {"mean_charges_e": {"La": 1.36, "Ga": -0.73, "Sn": -1.26}, "charges_of_unlike_sites_e": {"La1": 1.46, "La2": 1.26}, "mean_basin_volumes_Å3": {"La": 25.7, "Ga": 24.4, "Sn": 35.5}}, "structure": {"cell": {"a": 4.442, "b": 27.102, "c": 4.506}, "sites": [["La", "4c", 0, 0.0683, 0.25], ["La", "4c", 0, 0.7024, 0.25], ["Ga", "4c", 0, 0.388, 0.25], ["Ga", "4c", 0, 0.4783, 0.25], ["Sn", "4c", 0, 0.8296, 0.25]], "relaxed_in": "r²SCAN", "starting_structure": "a guess, made by putting other elements into a structure that a learned potential had relaxed, and scaling its cell"}, "ground_state": {"method": "r²SCAN", "program": "our DFT code", "energy_above_hull_meV_per_atom": 20, "magnetic_order": "antiferromagnetic", "kind_of_order_is_decided_in_this_method": false}, "notes_on_the_results": {"notes": ["The remaining notes are on the crystal's structure and ground state.", "The magnetic order is undecided, since the lowest states are too close to rank with confidence."]}, "run_times": {"this_property": ["Our DFT code, r²SCAN single point with Bader charges (20 atoms, 216 k-points, spin-polarised): 2.1 min on 16 vCPUs (AMD EPYC)."]}}